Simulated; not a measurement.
{"formula": "CmSI", "space_group": "R-3m", "property": "a calculation that gave no result", "of": {"calculation": "magnetocrystalline anisotropy", "settings": {"functional": "r2SCAN", "self-consistent": true}}, "method": {"name": "magnetocrystalline anisotropy, for the crystal as relaxed in r²SCAN+rVV10", "program": "dft"}, "notes": ["The remaining notes are on the crystal's structure and ground state.", "Nearly all the compounds of Cm from which the hull is built are copies of like elements' compounds, so a missing competing phase is likelier than usual.", "The gap in r²SCAN+rVV10 is typically 20 to 30% too narrow, by our tests.", "With spin–orbit coupling a gap in r²SCAN+rVV10 is usually too narrow, so it needn't be nearer the real one than the gap without.", "r²SCAN+rVV10 can choose the wrong magnetic order, or give one to a crystal that really has none."], "structure": {"cell": {"a": 4.546, "c": 32.693}, "sites": [["Cm", "6c", 0, 0, 0.1118], ["S", "6c", 0, 0, 0.1981], ["I", "6c", 0, 0, 0.3841]], "relaxed_in": "r²SCAN+rVV10", "starting_structure": "a guess, made by putting other elements into another crystal's structure, with its cell estimated from like compounds, by learned potentials and a fit to DFT's volumes"}, "ground_state": {"method": "r²SCAN+rVV10", "program": "dft", "energy_above_hull_meV_per_atom": 0, "magnetic_order": "antiferromagnetic"}, "notes_on_the_results": {"notes": ["The anisotropy is not settled, since second variation fails for a 5f shell, and self-consistent runs alone aren't made for an order of so low a symmetry. The finest k-mesh has 25 points, with 211 empty bands and a smearing of 0.05 eV."]}, "run_times": {"this_calculation": ["r²SCAN single point with force-theorem magnetic anisotropy (12 atoms, 25 k-points, spin-polarised): 2.2 min on 4 vCPUs (Intel Xeon).", "pymatgen, Ewald sums of magnetic dipoles: 1 s on 4 vCPUs (Intel Xeon).", "Together these used 9.0 vCPU-minutes."]}}